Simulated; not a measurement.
{"formula": "BaAu10Al2", "space_group": "Fmmm", "property": "Bader charges", "method": {"name": "r²SCAN, with Bader's analysis of the density", "program": "our DFT code", "known_error": "In our tests on over 100 crystals, our DFT code's and VASP's mean charges of an element differed by 0.01 e in the median, and by about 0.3 e at most, in perchlorates, where our DFT code's match a calculation with all the electrons."}, "notes": ["Sites are numbered by element in the order of the structure's list, and are given only where an element's atoms differ by 0.05 e or more.", "A Bader charge is not an oxidation state: in a salt it's usually smaller, and in an alloy it also counts how the atoms share the space.", "Our own script averages the atoms' charges, and gives any maximum of the density on a bond between two like atoms of a non-metal or metalloid to those atoms.", "Electrons between the atoms, as in an electride, count as an atom's unless the density has a maximum there.", "The values leave out spin–orbit coupling."], "structure": {"cell": {"a": 5.507, "b": 12.305, "c": 14.884}, "sites": [["Ba", "4a", 0, 0, 0], ["Au", "8e", 0.25, 0.25, 0], ["Au", "16m", 0, 0.115, 0.3737], ["Au", "16m", 0, 0.1613, 0.1748], ["Al", "8d", 0.25, 0, 0.25]], "relaxed_in": "r²SCAN", "starting_structure": "a guess, made by putting other elements into a known structure and scaling its cell"}, "values": {"mean_charges_e": {"Ba": 1.4, "Au": -0.54, "Al": 2.01}, "charges_of_unlike_sites_e": {"Au1": -0.21, "Au2": -0.59, "Au3": -0.66}, "mean_basin_volumes_Å3": {"Ba": 23.3, "Au": 21.7, "Al": 6.0}}, "ground_state": {"method": "r²SCAN", "program": "our DFT code", "energy_above_hull_meV_per_atom": 18, "magnetic_order": "none"}, "run_times": {"this_property": ["Our DFT code, r²SCAN single point with Bader charges (13 atoms, 375 k-points): 19 s on 16 vCPUs (Intel Xeon)."]}}